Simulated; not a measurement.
{"formula": "Y2WO4(TeO3)2", "space_group": "C2/c", "property": "band gap", "method": {"name": "HSE06, without phonons or spin–orbit coupling, but for the values that name the coupling", "program": "dft"}, "notes": ["HSE06's band edges were sought on its k-mesh, at points where the ground state's bands lie at or near their edges, and where its own levels pointed to a narrower gap. So a place that symmetry doesn't fix is usually taken from those bands, and is only rough.", "The change that spin–orbit coupling makes to the gap is from HSE06 made self-consistent with it.", "Coordinates of k are in the reciprocal axes of the conventional cell."], "values": {"band_gap_eV": 4.56, "gap_type": "indirect, but nearly direct", "valence_top_at": "near k = (1, 0.14, 0)", "conduction_bottom_at": "near k = (0, 0.11, 0.08)", "least_direct_gap_eV": 4.58, "least_direct_gap_at": "zone-boundary point k = (1, 0, 0)", "band_gap_with_spin_orbit_eV": 4.52, "least_direct_gap_with_spin_orbit_eV": 4.55}, "structure": {"cell": {"a": 12.526, "b": 5.43, "c": 11.728, "beta": 90.89}, "sites": [["Y", "8f", 0.0948, 0.2386, 0.4462], ["W", "4e", 0, 0.7068, 0.25], ["Te", "8f", 0.1947, 0.2502, 0.1438], ["O", "8f", 0.0127, 0.4084, 0.6031], ["O", "8f", 0.0793, 0.1098, 0.0608], ["O", "8f", 0.1056, 0.0788, 0.7834], ["O", "8f", 0.1248, 0.4099, 0.2664], ["O", "8f", 0.2226, 0.4682, 0.5497]], "relaxed_in": "r²SCAN", "starting_structure": "a guess, made by putting other elements into another crystal's structure, and relaxing or resizing it with learned potentials"}, "ground_state": {"method": "r²SCAN", "program": "dft", "energy_above_hull_meV_per_atom": 0, "band_gap_eV": 3.63, "band_gap_with_spin_orbit_eV": 3.6, "magnetic_order": "none"}, "notes_on_the_results": {"on_the_method": {"known_error": "In our tests on 35 oxides of early transition metals to which it gave over 4 eV, HSE06's gap was always wider than the measured one, mostly an edge of absorption, by 1.0 eV on average."}}, "run_times": {"this_property": ["HSE06 single point with band energies, 2 runs (30 atoms): 26 s (12 k-points, bands at 3 k-points) and 44 s (24 k-points, bands at 7 k-points) on 16 vCPUs (AMD EPYC).", "HSE06+SOC single point with band energies (30 atoms, 12 k-points, bands at 3 k-points): 1.9 min on 32 vCPUs (AMD EPYC).", "Together these used 81 vCPU-minutes."]}}